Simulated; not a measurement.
{"material": "Pm-3m Sc₃InN(100) on Fm-3m CaS(100)", "family": "metals on semiconductors and insulators", "design": {"substrate": "CaS", "film": "Sc3InN", "fit": 1}, "method": "One abrupt interface between two stoichiometric slabs in vacuum, at 0 K, with the film strained to the substrate. Indices are on the axes of each space group's standard setting. Each crystal was relaxed beforehand in r²SCAN+rVV10 in VASP. The learned potential PET-MAD ranked its faces and endings, and with D3 chose the arrangement, and but for magnetic metals and some other magnets set the film's thinning and inner displacements and each slab's far face, which DFT holds as they are. r²SCAN+rVV10 in our DFT code (PAW, 480 eV, dipole correction) relaxed up to 6 Å on each side of the interface, and the same atoms of each slab alone, for up to three pairs of endings. The values are those of the pair with the highest work of separation less the cost of its two cuts, which is the potential's less what the bare slabs gain in DFT. Band edges are those of the unstrained bulk crystals in HSE06, plus any spin–orbit shift from r²SCAN in VASP, lined up by the atoms' potentials in each slab's middle, and followed to the interface along any field there.", "check_against_measurements": {"summary": "The barriers were compared with published measurements on 249 pairs, whatever face was measured and with a pair's two barriers related by its measured gap, and were 0.45 eV off for electrons and 0.53 for holes (root mean square), with the largest misses on wide gaps. Their differences between two substrates under one metal beat predicting none, though for electrons only narrowly without the gaps of over 5 eV, but those between two metals on one substrate didn't: they were 0.44 eV off against 0.38, though 70% of those measured at 0.2 eV or more had the right sign. The works were compared with those of 62 pairs, mostly from liquid drops on ceramics or glass and then raised by 28% (the median by which the solid metals' calculated surface energies exceed their liquids' measured surface tensions), and were 0.76 J/m² too high on average, most of all on nitrides, SiC and diamond, and their differences were worse than predicting none (1.04 against 0.54 J/m²). The dipole is unchecked. Where two metals' barriers were calculated to differ by 0.65 eV or more, the measured difference was typically a third of that, so a ranking of metals is the calculation's, and may not hold in real contacts. The 25 electron barriers that were calculated at 0.6 eV or less, with 1.5 eV or more for holes, were 0.5 eV too low on average. About a fifth of the library was added after this comparison: most of its magnets, ordered alloys and semimetals, every crystal of over 24 atoms, and those with Pr, Nd or a noble gas. Eleven electron barriers with those metals, seven of them Cr's, were then 0.77 eV off, or 0.43 without Cr on BN, which was 2.2 eV too low. Three more were stopped unfinished.", "properties": {"electron barrier": {"bar": "missed, with an error in a change of substrate of 0.63 eV, against a bar of 0.40 and 1.31 for predicting no change", "least_change_taken_as_resolved": "0.65 eV"}, "hole barrier": {"bar": "missed, with an error in a change of substrate of 0.80 eV, against a bar of 0.40 and 1.71 for predicting no change", "least_change_taken_as_resolved": "0.8 eV"}}, "failed": {"a barrier's change between two metals on one substrate": "an error of 0.44 eV, against a bar of 0.40 and 0.38 for predicting no change", "work of separation": "an error in a change of 1.04 J/m², against a bar of 0.45 and 0.54 for predicting no change"}}, "known_limit": "Against measurements of liquid metals on crystals with a gap, this method's works of separation did worse than predicting no change. They are those of ideal, clean faces, and can be many times the measured ones, above all on diamond, SiC and nitrides. Our DFT code often warns that a k-mesh, which is shifted off Γ, lacks the crystal's symmetry. For 107 bulk crystals with that warning, the HSE06 gaps were within 0.1 eV of VASP's. Its effect on the slabs is untested.", "warnings": ["Nothing tests how far the two crystals would react in time, or whether this interface could be grown. Other faces, endings or oxygen contents can give very different values."], "caution": "Some of these results are doubtful; see the notes after them.", "substrate": {"formula": "CaS", "space_group": "Fm-3m", "lattice_lengths_A": [5.684, 5.684, 5.684], "face": "(100)", "cells_in_the_ending": 1, "outer_planes_before_relaxing": "CaS, CaS at 2.8 Å", "on_the_relaxed_bare_face": "each element's outermost atom lies at a depth of 0.0 Å for S and 0.1 Å for Ca", "hse06_gap_eV": 3.4, "r2scan_rvv10_gap_without_spin_orbit_coupling_eV": 2.75, "spin_orbit_coupling_included": false, "bare_ionisation_energy_eV": 5.33, "bare_electron_affinity_eV": 1.94}, "film": {"formula": "Sc3InN", "space_group": "Pm-3m", "lattice_lengths_A": [4.453, 4.453, 4.453], "face": "(100)", "cells_in_the_ending": 1, "outer_planes_before_relaxing": "Sc₂N, ScIn at 2.2 Å", "on_the_relaxed_bare_face": "each element's outermost atom lies at a depth of 0.0 Å for Sc, 0.1 Å for N and 2.2 Å for In", "note": "The lattice lengths are the unstrained crystal's, and the bare levels the strained film's.", "bare_work_function_eV": 3.4}, "fit": "4 cells of Sc₃InN(100) on 5 of CaS(100), with [001] along [01-3], in 80.8 Å² and 130 atoms; the film is strained by +0.9% and +0.9% in the plane and −0.4% along its normal", "values": {"electron_barrier_eV": 0.16, "hole_barrier_eV": 3.23, "work_of_separation_J_per_m2": 0.78, "shortest_distance_across_A": 2.82, "interface_dipole_eV": 1.3}, "standard_errors": {"work_of_separation_J_per_m2": 0.04, "electron_barrier_eV": 0.24, "hole_barrier_eV": 0.24, "interface_dipole_eV": 0.2, "shortest_distance_across_A": 0.01}, "definitions": {"electron_barrier_eV": "The substrate's conduction edge less the Fermi level.", "hole_barrier_eV": "The Fermi level less the substrate's valence edge.", "work_of_separation_J_per_m2": "The energy to part the interface into two relaxed slabs, with the film still strained.", "shortest_distance_across_A": "The shortest distance between an atom of the substrate and one of the film.", "interface_dipole_eV": "How far joining raises the film's levels against the substrate's, from where a common vacuum level puts them.", "standard_errors": "Rough allowances for tied endings, a field in a slab, charge in r²SCAN's bands or a semimetal's gap on the k-mesh. They aren't statistical, and leave out the method's own error."}, "search": ["the learned potential PET-MAD, with D3's dispersion, relaxed 32 placings of 2 pairs of endings, and has a work of separation of 0.82 J/m² for this one", "CaS ends, before relaxing and in one cell of its face, in CaS, CaS at 2.8 Å", "Sc₃InN ends, before relaxing and in one cell of its face, in Sc₂N, ScIn at 2.2 Å"], "other_endings": ["in the same DFT with Sc₃InN ending in ScIn, Sc₂N at 2.2 Å, which ranks 0.09 J/m² behind: electron barrier 0.43 eV, hole barrier 2.96 eV, dipole +1.24 eV and work of separation 0.69 J/m², with a bare work function of 3.61 eV for Sc₃InN and Sc–S nearest across (its joined cell's furthest atom, of In, moved 0.37 Å)", "another pair of endings ties with the first, in this ranking or in the potential's alone, so its values could have come first"], "bonding": "shortest distance across 2.82 Å (Sc–S, the film's atom first); contacts within 1.17 times their covalent radii and 0.7 Å of both atoms' shortest: Sc–S 9.9 per nm² at 2.82–2.95 Å, Sc–Ca 9.9 per nm² at 3.20–3.46 Å", "structure": {"cell_A": [[4.019, 8.039, 0.0], [-8.039, 4.019, 0.0], [0.0, 0.0, 44.8]], "symbols": "Ca S Ca S Ca S Ca S Ca S Ca S Ca S Ca S Ca S Ca S Ca S Ca S Ca S Ca S Ca S Ca S Ca S Ca S Ca S Ca S Ca S Ca S Ca S Ca S Ca S Ca S Ca S Ca S Ca S Ca S Ca S Ca S Ca S Ca S Ca S Sc In Sc Sc N Sc In Sc Sc N Sc In Sc Sc N Sc In Sc Sc N Sc In Sc Sc N Sc In Sc Sc N Sc In Sc Sc N Sc In Sc Sc N Sc In Sc Sc N Sc In Sc Sc N Sc In Sc Sc N Sc In Sc Sc N", "substrate_atoms": 70, "positions_from_the_learned_potential_A": [[-4.02, 4.02, 7.04], [-2.01, 6.03, 6.96], [-2.01, 6.03, 9.8], [-4.02, 4.02, 9.84], [-4.02, 4.02, 12.66], [-2.01, 6.03, 12.66], [-2.01, 6.03, 15.5], [-4.02, 4.02, 15.5], [-4.02, 4.02, 18.35], [-2.01, 6.03, 18.35], [-1.99, 6.0, 21.16], [-4.07, 4.04, 21.25], [-4.12, 3.89, 24.05], [-1.95, 5.94, 24.01], [-4.02, 8.04, 7.04], [-2.01, 10.05, 6.96], [-2.01, 10.05, 9.8], [-4.02, 8.04, 9.84], [-4.02, 8.04, 12.66], [-2.01, 10.05, 12.66], [-2.01, 10.05, 15.5], [-4.02, 8.04, 15.5], [-4.02, 8.04, 18.35], [-2.01, 10.05, 18.35], [-2.04, 10.03, 21.16], [-4.04, 7.99, 21.25], [-3.89, 7.93, 24.05], [-2.11, 10.0, 24.01], [-4.02, 12.06, 7.04], [-6.03, 6.03, 6.96], [-6.03, 6.03, 9.8], [-4.02, 12.06, 9.84], [0.0, 0.0, 12.66], [-6.03, 6.03, 12.66], [-6.03, 6.03, 15.5], [0.0, 0.0, 15.5], [0.0, 0.0, 18.35], [-6.03, 6.03, 18.35], [-6.03, 6.03, 21.03], [0.02, 0.05, 21.25], [-0.12, 0.1, 24.04], [-6.04, 6.03, 25.12], [0.0, 4.02, 7.04], [2.01, 6.03, 6.96], [2.01, 6.03, 9.8], [0.0, 4.02, 9.84], [0.0, 4.02, 12.66], [2.01, 6.03, 12.66], [2.01, 6.03, 15.5], [0.0, 4.02, 15.5], [0.0, 4.02, 18.35], [2.01, 6.03, 18.35], [2.04, 6.05, 21.16], [0.05, 4.0, 21.25], [0.11, 4.16, 24.04], [2.1, 6.08, 24.02], [0.0, 8.04, 7.04], [-2.01, 2.01, 6.96], [-2.01, 2.01, 9.8], [0.0, 8.04, 9.84], [0.0, 8.04, 12.66], [-2.01, 2.01, 12.66], [-2.01, 2.01, 15.5], [0.0, 8.04, 15.5], [0.0, 8.04, 18.35], [-2.01, 2.01, 18.35], [-2.03, 2.04, 21.17], [0.0, 8.04, 21.15], [0.0, 8.05, 23.9], [-2.05, 2.11, 24.02], [-3.03, 7.04, 37.84], [-6.04, 6.04, 37.74], [-5.03, 8.05, 35.68], [-4.03, 5.03, 35.68], [-3.03, 7.04, 35.67], [-3.02, 7.05, 33.47], [-6.04, 6.04, 33.44], [-5.04, 8.05, 31.27], [-4.03, 5.04, 31.27], [-3.03, 7.04, 31.27], [-2.95, 7.12, 29.06], [-6.04, 6.04, 29.13], [-5.13, 8.04, 27.02], [-4.03, 5.11, 27.03], [-3.13, 7.2, 26.86], [-5.04, 3.02, 37.84], [-4.03, 10.06, 37.74], [-7.04, 4.03, 35.68], [-2.02, 9.05, 35.68], [-5.04, 3.02, 35.67], [-5.03, 3.03, 33.47], [-4.03, 10.06, 33.44], [-7.04, 4.03, 31.27], [-2.02, 9.05, 31.27], [-5.04, 3.03, 31.27], [-4.96, 2.95, 29.07], [-4.03, 10.06, 29.05], [-6.96, 4.03, 27.03], [-2.01, 9.19, 26.64], [-4.88, 3.12, 26.86], [0.99, 5.03, 37.84], [-2.02, 4.03, 37.74], [-1.01, 6.04, 35.68], [-0.01, 3.02, 35.68], [0.99, 5.03, 35.67], [0.99, 5.04, 33.47], [-2.02, 4.03, 33.44], [-1.02, 6.04, 31.27], [-0.01, 3.03, 31.27], [0.99, 5.04, 31.27], [0.92, 5.11, 29.06], [-2.02, 4.03, 29.05], [-1.15, 6.06, 26.64], [-0.02, 2.93, 27.02], [0.83, 4.93, 26.86], [-1.02, 1.01, 37.84], [-0.01, 8.05, 37.74], [-3.02, 2.02, 35.68], [2.0, 7.04, 35.68], [-1.02, 1.01, 35.67], [-1.01, 1.02, 33.47], [-0.01, 8.05, 33.44], [-3.03, 2.02, 31.27], [2.0, 7.05, 31.27], [-1.02, 1.02, 31.27], [-1.09, 0.94, 29.07], [-0.01, 8.05, 28.98], [-2.9, 1.99, 26.65], [1.98, 6.91, 26.65], [-0.92, 0.85, 26.87]], "relaxed_positions_A": [[-4.02, 4.02, 7.04], [-2.01, 6.03, 6.96], [-2.01, 6.03, 9.8], [-4.02, 4.02, 9.84], [-4.02, 4.02, 12.66], [-2.01, 6.03, 12.66], [-2.01, 6.03, 15.5], [-4.02, 4.02, 15.5], [-4.02, 4.02, 18.35], [-2.01, 6.03, 18.35], [-2.0, 6.01, 21.19], [-4.06, 4.05, 21.22], [-4.04, 3.91, 24.04], [-1.96, 6.01, 23.99], [-4.02, 8.04, 7.04], [-2.01, 10.05, 6.96], [-2.01, 10.05, 9.8], [-4.02, 8.04, 9.84], [-4.02, 8.04, 12.66], [-2.01, 10.05, 12.66], [-2.01, 10.05, 15.5], [-4.02, 8.04, 15.5], [-4.02, 8.04, 18.35], [-2.01, 10.05, 18.35], [-2.03, 10.04, 21.19], [-4.05, 8.0, 21.22], [-3.9, 8.02, 24.04], [-2.04, 10.0, 23.99], [-4.02, 12.06, 7.04], [-6.03, 6.03, 6.96], [-6.03, 6.03, 9.8], [-4.02, 12.06, 9.84], [0.0, 0.0, 12.66], [-6.03, 6.03, 12.66], [-6.03, 6.03, 15.5], [0.0, 0.0, 15.5], [0.0, 0.0, 18.35], [-6.03, 6.03, 18.35], [-6.03, 6.03, 21.08], [0.03, 0.04, 21.22], [-0.12, 0.02, 24.04], [-6.04, 6.03, 25.05], [0.0, 4.02, 7.04], [2.01, 6.03, 6.96], [2.01, 6.03, 9.8], [0.0, 4.02, 9.84], [0.0, 4.02, 12.66], [2.01, 6.03, 12.66], [2.01, 6.03, 15.5], [0.0, 4.02, 15.5], [0.0, 4.02, 18.35], [2.01, 6.03, 18.35], [2.02, 6.04, 21.19], [0.04, 3.99, 21.22], [0.02, 4.14, 24.04], [2.03, 6.08, 23.99], [0.0, 8.04, 7.04], [-2.01, 2.01, 6.96], [-2.01, 2.01, 9.8], [0.0, 8.04, 9.84], [0.0, 8.04, 12.66], [-2.01, 2.01, 12.66], [-2.01, 2.01, 15.5], [0.0, 8.04, 15.5], [0.0, 8.04, 18.35], [-2.01, 2.01, 18.35], [-2.02, 2.03, 21.19], [-0.0, 8.04, 21.1], [-0.0, 8.04, 23.85], [-2.06, 2.04, 23.99], [-3.03, 7.04, 37.87], [-6.04, 6.04, 37.77], [-5.03, 8.04, 35.71], [-4.03, 5.03, 35.71], [-3.03, 7.04, 35.7], [-3.02, 7.04, 33.5], [-6.04, 6.04, 33.47], [-5.04, 8.05, 31.3], [-4.03, 5.03, 31.3], [-3.03, 7.04, 31.3], [-2.96, 7.09, 29.09], [-6.04, 6.04, 29.15], [-5.11, 8.03, 27.01], [-4.05, 5.1, 27.01], [-3.11, 7.18, 26.89], [-5.04, 3.02, 37.87], [-4.03, 10.06, 37.77], [-7.04, 4.02, 35.71], [-2.02, 9.05, 35.71], [-5.04, 3.02, 35.7], [-5.03, 3.02, 33.5], [-4.03, 10.06, 33.47], [-7.04, 4.03, 31.3], [-2.02, 9.05, 31.3], [-5.04, 3.02, 31.3], [-4.98, 2.96, 29.09], [-4.03, 10.05, 29.07], [-6.97, 4.04, 27.02], [-2.0, 9.17, 26.68], [-4.9, 3.11, 26.89], [0.99, 5.03, 37.87], [-2.02, 4.03, 37.77], [-1.01, 6.03, 35.71], [-0.01, 3.02, 35.71], [0.99, 5.03, 35.7], [0.99, 5.03, 33.5], [-2.02, 4.03, 33.47], [-1.02, 6.04, 31.3], [-0.01, 3.02, 31.3], [0.99, 5.03, 31.3], [0.94, 5.09, 29.09], [-2.02, 4.03, 29.07], [-1.13, 6.06, 26.68], [0.0, 2.95, 27.01], [0.86, 4.94, 26.89], [-1.02, 1.01, 37.87], [-0.01, 8.05, 37.77], [-3.02, 2.02, 35.71], [2.0, 7.04, 35.71], [-1.02, 1.01, 35.7], [-1.01, 1.01, 33.5], [-0.01, 8.05, 33.47], [-3.03, 2.02, 31.3], [2.0, 7.04, 31.3], [-1.02, 1.01, 31.3], [-1.08, 0.96, 29.09], [-0.01, 8.05, 29.02], [-2.91, 2.0, 26.69], [1.98, 6.93, 26.69], [-0.93, 0.88, 26.9]], "largest_force_eV_per_A": 0.043}, "notes_on_the_results": {"warnings": ["The Fermi level has reached r²SCAN's own conduction band, whose carriers hold it back, so the barriers are less sure. The edges are read just behind the relaxed atoms."]}, "run_times": ["structure search with the learned potential PET-MAD and D3 (130 atoms): 200 s on 16 vCPUs (Intel Xeon).", "r²SCAN+rVV10 potentials and edges of a bulk crystal in our DFT code (2 atoms): 4 s on 16 vCPUs (AMD EPYC).", "HSE06 band edges of a bulk crystal in our DFT code (2 atoms): 10 s on 16 vCPUs (Intel Xeon).", "r²SCAN+rVV10 relaxation of a slab in our DFT code, 5 runs (60 to 130 atoms): 27 to 265 s each on 16 vCPUs (AMD EPYC, Intel Xeon).", "r²SCAN+rVV10 single point of a slab in our DFT code, 5 runs (60 to 130 atoms): 62 to 368 s each on 16 vCPUs (AMD EPYC, Intel Xeon)."]}